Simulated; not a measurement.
{"formula": "CuScTe2", "space_group": "R3m", "property": "orbital make-up of the electronic states", "method": {"name": "r²SCAN+rVV10, with Löwdin's projections of the states", "program": "our DFT code", "known_error": "In our tests on 61 crystals, our DFT code and VASP agreed within 0.05 eV on a centre and 1 point on a share nine times in ten, but another choice of orbitals often changes a share by 10 to 60% of itself, and typically moves a centre by 0.1 eV, or by 0.3 for an early metal's d and 0.7 for a metal's p."}, "notes": ["Our DFT code projects the states on free atoms' orbitals, made orthogonal by Löwdin's method, and our own script averages over energy, so counts and shares are approximate.", "A shell's centre is the mean energy of the middle 80% of its filled states, over all its element's atoms, and its marks are the means around their 10% and 90% points. Its count includes its share of the bonds, so a formally empty shell has one too.", "Energies are from the valence-band top, and states are counted down to −12 eV, or −17 for Sc 3d, Te 5s and Te 5p. A shell may have gaps between its marks, so its centre is a mean and needn't be a level. Weight in a distant band can pull a mark far out, and the centre too.", "The shares of the highest filled and the lowest empty state are means over any states that are degenerate with them. Those within 0.3 eV can differ, since a flatter band nearby can outweigh that state.", "The rest of the states lies in shells that aren't named, such as most elements' outer s, or in no orbital, as between the atoms. Most metals' empty p shells aren't projected on, so their neighbours' counts and shares take in part of that weight.", "The d shell of Sc is wide enough to take in part of the neighbours' states, so its weight in the filled states can be too high.", "These states are calculated without spin–orbit coupling, which would split Te 5p, and could mix or swap the make-up of the band edges.", "The remaining notes are on the crystal's structure and ground state.", "r²SCAN+rVV10 puts Cu's and Ag's filled d levels too high, so such a compound's gap is typically 0.6 to 1.1 eV too narrow, and can close.", "With spin–orbit coupling a gap in r²SCAN+rVV10 is usually too narrow, so it needn't be nearer the real one than the gap without."], "values": {"filled_shells": {"Cu 3d": {"electrons_per_atom": 9.8, "centre_eV": -2.95, "lower_mark_eV": -4.2, "upper_mark_eV": -1.8}, "Sc 3d": {"electrons_per_atom": 1.7, "centre_eV": -2.87, "lower_mark_eV": null, "upper_mark_eV": -1.4}, "Te 5s": {"electrons_per_atom": 1.8, "centre_eV": -11.75, "lower_mark_eV": -12.5, "upper_mark_eV": -9.8}, "Te 5p": {"electrons_per_atom": 4.7, "centre_eV": -3.33, "lower_mark_eV": -5.3, "upper_mark_eV": -1.4}}, "shares_within_0.3_eV_of_the_valence_band_top_percent": {"Te 5p": 70, "Cu 3d": 22, "Sc 3d": 5, "the rest": 3}, "shares_within_0.3_eV_of_the_conduction_band_bottom_percent": {"Sc 3d": 74, "Te 5p": 8, "Cu 3d": 3, "Te 5s": 1, "the rest": 13}, "shares_of_the_highest_filled_state_percent": {"Te 5p": 76, "Cu 3d": 22, "the rest": 2}, "shares_of_the_lowest_empty_state_percent": {"Sc 3d": 67, "Te 5p": 10, "Cu 3d": 5, "Te 5s": 1, "the rest": 17}}, "structure": {"cell": {"a": 4.172, "c": 20.705}, "sites": [["Cu", "3a", 0, 0, 0], ["Sc", "3a", 0, 0, 0.135], ["Te", "3a", 0, 0, 0.3793], ["Te", "3a", 0, 0, 0.8772]], "relaxed_in": "r²SCAN+rVV10", "starting_structure": "a guess, made by putting other elements into another crystal's structure, and relaxing or resizing it with learned potentials"}, "ground_state": {"method": "r²SCAN+rVV10", "program": "our DFT code", "energy_above_hull_meV_per_atom": 8, "magnetic_order": "none"}, "notes_on_the_results": {"notes": ["Part of Sc 3d lies far down, among the s bands, which pull its lower mark down to −7.5 eV, so that isn't given as a value."]}, "run_times": {"this_property": ["Our DFT code, r²SCAN+rVV10 single point with density of states (4 atoms, 8×8×8 k-mesh, 16×16×16 k-mesh for the density of states): 17 s on 16 vCPUs (AMD EPYC)."]}}